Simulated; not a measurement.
{"formula": "NaSF5", "space_group": "Pnma", "property": "Bader charges", "method": {"name": "r²SCAN, with Bader's analysis of the density", "program": "our DFT code", "known_error": "In our tests on over 100 crystals, our DFT code's and VASP's mean charges of an element differed by 0.01 e in the median, and by about 0.3 e at most, in perchlorates, where our DFT code's match a calculation with all the electrons."}, "notes": ["A Bader charge is not an oxidation state: in a salt it's usually smaller, and in an alloy it also counts how the atoms share the space.", "Our own script averages the atoms' charges, and gives any maximum of the density on a bond between two like atoms of a non-metal or metalloid to those atoms.", "The remaining notes are on the crystal's structure and ground state.", "The gap of a halide in r²SCAN is typically 25 to 35% too narrow, by our tests."], "values": {"mean_charges_e": {"Na": 0.92, "S": 2.44, "F": -0.67}, "mean_basin_volumes_Å3": {"Na": 8.3, "S": 10.9, "F": 15.1}}, "structure": {"cell": {"a": 9.467, "b": 5.63, "c": 7.345}, "sites": [["Na", "4c", 0.0072, 0.25, 0.1594], ["S", "4c", 0.2741, 0.25, 0.8753], ["F", "4c", 0.3156, 0.25, 0.0862], ["F", "8d", 0.1017, 0.5369, 0.3502], ["F", "8d", 0.146, 0.027, 0.948]], "relaxed_in": "r²SCAN", "starting_structure": "a guess, made by putting other elements into another crystal's structure, and relaxing or resizing it with learned potentials"}, "ground_state": {"method": "r²SCAN", "program": "our DFT code", "energy_above_hull_meV_per_atom": 60, "magnetic_order": "none"}, "notes_on_the_results": {"notes": ["The basins leave out 3% of the cell, where the density is under 0.001 electrons per bohr³."]}, "run_times": {"this_property": ["Our DFT code, r²SCAN single point with Bader charges (28 atoms, 96 k-points): 19 s on 16 vCPUs (Intel Xeon)."]}}